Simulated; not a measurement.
{"formula": "SrAcAl3O7", "space_group": "Cmm2", "property": "band gap", "method": {"name": "HSE06, without phonons or spin–orbit coupling, but for the values that name the coupling", "program": "dft", "known_error": "In our tests on crystals other than halides to which it gave 4 to 6 eV, HSE06 missed 14 measured band gaps by 0.4 eV on average, nearly always too narrow, and 28 edges of absorption by as much, either way."}, "notes": ["The change that spin–orbit coupling makes to the gap is from HSE06 made self-consistent with it.", "Coordinates of k are in the reciprocal axes of the conventional cell."], "values": {"band_gap_eV": 5.78, "gap_type": "indirect", "valence_top_at": "zone-boundary point k = (0, 1, 0.5)", "conduction_bottom_at": "Γ", "least_direct_gap_eV": 5.94, "least_direct_gap_at": "Γ", "band_gap_with_spin_orbit_eV": 5.71, "least_direct_gap_with_spin_orbit_eV": 5.87}, "structure": {"cell": {"a": 11.136, "b": 11.365, "c": 5.302}, "sites": [["Sr", "4d", 0.16, 0, 0], ["Al", "4c", 0.25, 0.25, 0.4847], ["Al", "4d", 0.355, 0, 0.4529], ["Al", "4e", 0, 0.1395, 0.525], ["Ac", "4e", 0, 0.3347, 0.9828], ["O", "2a", 0, 0, 0.6581], ["O", "2b", 0, 0.5, 0.3207], ["O", "4d", 0.3615, 0, 0.7803], ["O", "4e", 0, 0.1424, 0.1988], ["O", "8f", 0.1243, 0.2109, 0.6704], ["O", "8f", 0.2077, 0.3743, 0.3038]], "relaxed_in": "r²SCAN", "starting_structure": "a guess, made by putting other elements into another crystal's structure, and relaxing or resizing it with learned potentials"}, "ground_state": {"method": "r²SCAN", "program": "dft", "energy_above_hull_meV_per_atom": 0, "band_gap_eV": 4.81, "band_gap_with_spin_orbit_eV": 4.76, "magnetic_order": "none"}, "run_times": {"this_property": ["HSE06 single point (24 atoms, 16 k-points): 18 s on 16 vCPUs (AMD EPYC).", "HSE06+SOC single point (24 atoms, 16 k-points): 9.7 min on 32 vCPUs (Intel Xeon).", "Together these used 5.2 vCPU-hours."]}}